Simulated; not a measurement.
{"formula": "MnRh4Al3", "space_group": "I4/mmm", "property": "orbital make-up of the electronic states", "method": {"name": "r²SCAN, with Löwdin's projections of the states", "program": "our DFT code", "known_error": "In our tests on 61 crystals, our DFT code and VASP agreed within 0.05 eV on a centre and 1 point on a share nine times in ten, but another choice of orbitals often changes a share by 10 to 60% of itself, and typically moves a centre by 0.1 eV, or by 0.3 for an early metal's d and 0.7 for a metal's p."}, "notes": ["Our DFT code projects the states on free atoms' orbitals, made orthogonal by Löwdin's method, and our own script averages over energy, so counts and shares are approximate.", "A shell's centre is the mean energy of the middle 80% of its filled states, over all its element's atoms, and its marks are the means around their 10% and 90% points. Its count includes its share of the bonds, so a formally empty shell has one too.", "Energies are from the Fermi level, and states are counted down to −12 eV, or −17 for Al 3p. A shell may have gaps between its marks, so its centre is a mean and needn't be a level. Weight in a distant band can pull a mark far out, and the centre too.", "Densities of states are of both spins, and are converged to about 5%, except beside narrow peaks and in dips. Those at the Fermi level are averaged over about 0.1 eV, so beside a steep edge they take in its tail.", "The rest of the states lies in shells that aren't named, such as most elements' outer s, or in no orbital, as between the atoms. Most metals' empty p shells aren't projected on, so their neighbours' counts and shares take in part of that weight.", "The remaining notes are on the crystal's structure and ground state.", "r²SCAN can give a metal moments that are too large, or that the real one lacks, and can choose the wrong order."], "values": {"filled_shells": {"Mn 3d": {"electrons_per_atom": 5.5, "centre_eV": -2.85, "lower_mark_eV": -4.9, "upper_mark_eV": -0.9}, "Rh 4d": {"electrons_per_atom": 8.5, "centre_eV": -3.03, "lower_mark_eV": -5.3, "upper_mark_eV": -1.3}, "Al 3p": {"electrons_per_atom": 2.1, "centre_eV": -4.22, "lower_mark_eV": -7.3, "upper_mark_eV": -1.4}}, "states_at_the_fermi_level_per_eV_per_atom": 0.15, "mean_states_per_eV_per_atom_in_ranges_from_the_fermi_level": {"−1.5 to 0 eV": 0.52, "−0.3 to 0 eV": 0.2, "0 to 0.3 eV": 0.15, "0 to 1.5 eV": 0.37}, "shares_at_the_fermi_level_percent": {"Rh 4d": 50, "Al 3p": 22, "Mn 3d": 15, "the rest": 13}, "states_at_the_fermi_level_per_eV_per_atom_of_its_element": {"Mn 3d": 0.18, "Rh 4d": 0.15, "Al 3p": 0.091}}, "structure": {"cell": {"a": 4.226, "c": 12.001}, "sites": [["Mn", "2a", 0, 0, 0], ["Rh", "8g", 0, 0.5, 0.1276], ["Al", "2b", 0, 0, 0.5], ["Al", "4e", 0, 0, 0.2489]], "relaxed_in": "r²SCAN", "starting_structure": "a guess, made by putting other elements into another crystal's structure, and relaxing or resizing it with learned potentials"}, "ground_state": {"method": "r²SCAN", "program": "our DFT code", "energy_above_hull_meV_per_atom": 0, "magnetic_order": "ferromagnetic"}, "notes_on_the_results": {"notes": ["Within 1.5 eV of the Fermi level the density of states, per eV and atom and averaged over about 0.1 eV, is highest (1.28) at the lower end of that range. Within 1.5 eV of the Fermi level it is lowest (0.15) at +0.15 eV."]}, "run_times": {"this_property": ["Our DFT code, r²SCAN single point with density of states (8 atoms, 9×9×9 k-mesh, 17×17×17 k-mesh for the density of states, spin-polarised): 30 s on 16 vCPUs (AMD EPYC)."]}}